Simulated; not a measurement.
{"material": "Fm-3m SrF₂(110) on Pm-3m CsBr(110)", "family": "junctions of semiconductors and insulators", "design": {"substrate": "CsBr", "film": "SrF2", "fit": 1}, "method": "One abrupt interface between two stoichiometric slabs in vacuum, at 0 K, with the film strained to the substrate. Indices are on the axes of each space group's standard setting. Each crystal was relaxed beforehand in r²SCAN+rVV10 in VASP. The learned potential PET-MAD ranked its faces and endings, and with D3 chose the arrangement, and but for magnetic metals and some other magnets set the film's thinning and inner displacements and each slab's far face, which DFT holds as they are. r²SCAN+rVV10 in our DFT code (PAW, 480 eV, dipole correction) relaxed up to 6 Å on each side of the interface, and the same atoms of each slab alone, for up to three pairs of endings. The values are those of the pair with the highest work of separation less the cost of its two cuts, which is the potential's less what the bare slabs gain in DFT. Band edges are those of the unstrained bulk crystals in HSE06, plus any spin–orbit shift from r²SCAN in VASP, lined up by the atoms' potentials in each slab's middle, and followed to the interface along any field there.", "check_against_measurements": {"summary": "The valence offsets were compared with published measurements on 103 pairs, whatever face was measured, and the conduction offsets on 40, many of them derived from measured gaps. They were 0.91 and 0.93 eV off (root mean square). Half of the valence offsets were within 0.38 eV, but 19 missed by over 1 eV, and the worst by 3.9 eV. Sorted afterwards, those with a face that is said to be made neutral by a partly filled plane, or with a warning of a field, did no better than predicting no change, and those with a gap of over 6 eV were about 1.2 eV off. The work and the dipole are unchecked. About a fifth of the library was added after this comparison: most of its magnets, ordered alloys and semimetals, every crystal of over 24 atoms, and those with Pr, Nd or a noble gas.", "properties": {"valence offset": {"bar": "missed, with a mean error in a change of 0.92 eV, against a bar of 0.35 and 1.76 for predicting no change", "least_change_taken_as_resolved": "0.95 eV"}, "conduction offset": {"bar": "missed, with a mean error in a change of 0.70 eV, against a bar of 0.35 and 1.42 for predicting no change", "least_change_taken_as_resolved": "0.95 eV"}}}, "known_limit": "Our DFT code often warns that a k-mesh, which is shifted off Γ, lacks the crystal's symmetry. For 107 bulk crystals with that warning, the HSE06 gaps were within 0.1 eV of VASP's. Its effect on the slabs is untested.", "warnings": ["Nothing tests how far the two crystals would react in time, or whether this interface could be grown. Other faces, endings or oxygen contents can give very different values."], "substrate": {"formula": "CsBr", "space_group": "Pm-3m", "lattice_lengths_A": [4.271, 4.271, 4.271], "face": "(110)", "cells_in_the_ending": 1, "outer_planes_before_relaxing": "CsBr, CsBr at 3.0 Å", "on_the_relaxed_bare_face": "each element's outermost atom lies at a depth of 0.0 Å for Br and 0.0 Å for Cs", "hse06_gap_eV": 5.57, "r2scan_rvv10_gap_without_spin_orbit_coupling_eV": 5.26, "spin_orbit_coupling_included": true, "bare_ionisation_energy_eV": 6.08, "bare_electron_affinity_eV": 0.51}, "film": {"formula": "SrF2", "space_group": "Fm-3m", "lattice_lengths_A": [5.774, 5.774, 5.774], "face": "(110)", "cells_in_the_ending": 1, "outer_planes_before_relaxing": "SrF₂, SrF₂ at 2.0 Å", "on_the_relaxed_bare_face": "each element's outermost atom lies at a depth of 0.0 Å for F and 0.1 Å for Sr", "note": "The lattice lengths are the unstrained crystal's, and the bare levels the strained film's.", "hse06_gap_eV": 9.07, "r2scan_rvv10_gap_without_spin_orbit_coupling_eV": 7.5, "spin_orbit_coupling_included": true, "bare_ionisation_energy_eV": 8.54, "bare_electron_affinity_eV": -0.53}, "fit": "1 cell of SrF₂(110) on 1 of CsBr(110), with [1-10] along [001], in 25.8 Å² and 39 atoms; the film is strained by +4.6% and +4.6% in the plane and −3.9% along its normal", "values": {"valence_offset_eV": -3.18, "conduction_offset_eV": 0.33, "work_of_separation_J_per_m2": 0.65, "shortest_distance_across_A": 3.04, "interface_dipole_eV": -0.72, "alignment": "straddling (type I), with the lower conduction edge in CsBr and the higher valence edge in CsBr"}, "standard_errors": {}, "definitions": {"valence_offset_eV": "The film's valence edge less the substrate's.", "conduction_offset_eV": "The film's conduction edge less the substrate's.", "work_of_separation_J_per_m2": "The energy to part the interface into two relaxed slabs, with the film still strained.", "shortest_distance_across_A": "The shortest distance between an atom of the substrate and one of the film.", "interface_dipole_eV": "How far joining raises the film's levels against the substrate's, from where a common vacuum level puts them."}, "search": ["the learned potential PET-MAD, with D3's dispersion, relaxed 32 placings, and has a work of separation of 0.68 J/m² for this one", "CsBr ends, before relaxing and in one cell of its face, in CsBr, CsBr at 3.0 Å", "SrF₂ ends, before relaxing and in one cell of its face, in SrF₂, SrF₂ at 2.0 Å"], "other_endings": [], "bonding": "shortest distance across 3.04 Å (Sr–Br, the film's atom first); contacts within 1.17 times their covalent radii and 0.7 Å of both atoms' shortest: Sr–Br 3.9 per nm² at 3.04 Å, F–Cs 7.8 per nm² at 3.05 Å", "structure": {"cell_A": [[4.271, 0.0, 0.0], [0.0, 6.04, 0.0], [0.0, 0.0, 48.0]], "symbols": "Cs Br Cs Br Cs Br Cs Br Cs Br Cs Br Sr F F Sr F F Sr F F Sr F F Sr F F Sr F F Sr F F Sr F F Sr F F", "substrate_atoms": 12, "positions_from_the_learned_potential_A": [[0.0, 3.02, 7.22], [2.13, 6.04, 7.21], [0.01, 0.01, 10.23], [2.13, 3.02, 10.22], [0.0, 3.02, 13.26], [2.14, 0.0, 13.26], [0.0, 0.0, 16.28], [2.14, 3.02, 16.28], [4.27, 3.02, 19.3], [2.13, 0.0, 19.32], [4.26, 6.03, 22.55], [2.12, 3.02, 22.21], [2.11, 3.01, 40.66], [4.25, 1.65, 40.79], [4.24, 4.37, 40.78], [4.24, 6.03, 38.95], [2.11, 4.56, 38.84], [2.11, 1.46, 38.84], [2.11, 3.01, 36.87], [4.24, 1.54, 36.91], [4.24, 4.49, 36.91], [4.24, 6.03, 34.94], [2.11, 4.56, 34.94], [2.11, 1.46, 34.94], [2.11, 3.01, 32.98], [4.24, 1.54, 32.98], [4.24, 4.48, 32.98], [4.24, 6.03, 31.02], [2.11, 4.56, 31.02], [2.11, 1.46, 31.02], [2.11, 3.01, 29.09], [4.24, 1.54, 29.04], [4.24, 4.49, 29.04], [4.24, 6.04, 27.04], [2.11, 4.57, 27.11], [2.11, 1.45, 27.1], [2.11, 3.02, 25.27], [4.25, 1.59, 25.11], [4.24, 4.44, 25.11]], "relaxed_positions_A": [[0.0, 3.02, 7.22], [2.13, 6.04, 7.21], [0.01, 0.01, 10.23], [2.13, 3.02, 10.22], [0.0, 3.02, 13.26], [2.14, 0.0, 13.26], [0.0, 0.0, 16.28], [2.14, 3.02, 16.28], [4.26, 3.02, 19.27], [2.13, -0.0, 19.35], [4.26, 6.04, 22.51], [2.12, 3.02, 22.19], [2.11, 3.02, 40.64], [4.25, 1.65, 40.77], [4.25, 4.37, 40.76], [4.25, 6.04, 38.93], [2.11, 4.57, 38.82], [2.11, 1.47, 38.82], [2.11, 3.02, 36.85], [4.25, 1.54, 36.89], [4.25, 4.49, 36.89], [4.25, 6.03, 34.92], [2.11, 4.56, 34.92], [2.11, 1.47, 34.92], [2.11, 3.01, 32.96], [4.25, 1.54, 32.96], [4.25, 4.49, 32.96], [4.25, 6.03, 30.99], [2.11, 4.56, 30.99], [2.11, 1.47, 30.99], [2.11, 3.01, 29.06], [4.25, 1.54, 29.03], [4.25, 4.49, 29.03], [4.25, 6.04, 27.02], [2.11, 4.57, 27.09], [2.11, 1.46, 27.09], [2.11, 3.02, 25.23], [4.25, 1.59, 25.12], [4.25, 4.44, 25.12]], "largest_force_eV_per_A": 0.074}, "notes_on_the_results": {"warnings": ["In the slab of SrF₂, the elements' potentials have shifted from the bulk's by amounts that differ by 0.29 eV, and their mean places its edges."]}, "run_times": ["structure search with the learned potential PET-MAD and D3 (39 atoms): 85 s on 16 vCPUs (AMD EPYC).", "r²SCAN+rVV10 potentials and edges of a bulk crystal in our DFT code, 2 runs (2 to 3 atoms): 4 to 8 s each on 16 vCPUs (Intel Xeon).", "HSE06 band edges of a bulk crystal in our DFT code, 2 runs (2 to 3 atoms): 6 to 9 s each on 16 vCPUs (AMD EPYC, Intel Xeon).", "r²SCAN+rVV10 relaxation of a slab in our DFT code, 3 runs (12 to 39 atoms): 16 to 112 s each on 16 vCPUs (Intel Xeon).", "r²SCAN+rVV10 single point of a slab in our DFT code, 3 runs (12 to 39 atoms): 15 to 52 s each on 16 vCPUs (Intel Xeon)."]}